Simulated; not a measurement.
{"series": "N replaced by 3 Cl, on bare cubic TaN(100)", "what_changes": "the coverage", "about": "These values are gathered from the members' own records, and the series may have further members that aren't given here. A pair of members is compared in the methods that have both. The methods disagree on it if two put it in opposite orders, each by more than any stated margin, and it's otherwise too close to tell if one is within that margin. Signs are counted likewise. A percentage is null where the mean size is within the margin. Agreement between methods doesn't show that they're right.", "quantities": [{"quantity": "the mean energy of N(surface) + 3 HCl(g) → 3 Cl(surface) + NH₃(g), in eV", "methods_and_checks": ["r²SCAN+rVV10, on the lowest structures that a search on learned potentials and DFT's relaxations found. A mean or a change counts from the starting surface. RPBE and rev-vdW-DF2 are single points on the r²SCAN+rVV10 structures and lattice, and of those only rev-vdW-DF2 has dispersion. The cell keeps the untreated lattice, so a modified layer can be strained. Energies have no zero-point, thermal or spin–orbit terms, and none is a barrier. These values haven't been checked against measurements. "], "members": [{"member": "1.3 per nm², or 1/8 for each (1×1) cell of the unreconstructed face", "note": "The added atoms lie on the surface, and break none of its back bonds. Its own record lists a doubt.", "r²SCAN+rVV10": -4.92, "RPBE": -3.57, "rev-vdW-DF2": -4.22}, {"member": "2.6 per nm², or 1/4 for each (1×1) cell of the unreconstructed face", "note": "The added atoms lie on the surface, and break none of its back bonds. Its own record lists a doubt.", "r²SCAN+rVV10": -4.7, "RPBE": -3.17, "rev-vdW-DF2": -4.09}, {"member": "5.2 per nm², or 1/2 for each (1×1) cell of the unreconstructed face", "note": "Back bonds broken in the cell, besides those of the atoms that were exchanged: 12. Added atoms that lie beneath a neighbour: 8. Atoms other than H, N, O, S and halogens that lie over 1.2 Å from the starting places that they best match: 8 Ta (up to 4.7 Å; 8 lifted by over 1.5 Å, and at most 4.7). With so many moved, another matching of the atoms could give far fewer broken and new bonds. The added atoms have parted a group of 28 of its own atoms from the rest, so which atom came from where is unsure. Its own record lists a doubt.", "r²SCAN+rVV10": -3.34, "RPBE": -2.4, "rev-vdW-DF2": -2.86}], "agreement": {"margin": 0.03, "all methods": {"on_each_member's_sign": {"agree": 3, "disagree": 0}, "on_each_pair's_order": {"agree": 3, "disagree": 0}}, "RPBE against r²SCAN+rVV10": {"on_each_member's_sign": {"agree": 3, "disagree": 0}, "on_each_pair's_order": {"agree": 3, "disagree": 0}, "mean_difference": 1.27, "mean_absolute_difference_as_percent_of_the_mean_size": 29.5, "mean_absolute_difference_in_changes_between_members_as_percent_of_their_mean_size": 37.3}, "rev-vdW-DF2 against r²SCAN+rVV10": {"on_each_member's_sign": {"agree": 3, "disagree": 0}, "on_each_pair's_order": {"agree": 3, "disagree": 0}, "mean_difference": 0.597, "mean_absolute_difference_as_percent_of_the_mean_size": 13.8, "mean_absolute_difference_in_changes_between_members_as_percent_of_their_mean_size": 13.9}}}, {"quantity": "the change of the work function, in eV", "methods_and_checks": [{"for": ["1.3 per nm², or 1/8 for each (1×1) cell of the unreconstructed face", "2.6 per nm², or 1/4 for each (1×1) cell of the unreconstructed face"], "about": "r²SCAN+rVV10, on the lowest structures that a search on learned potentials and DFT's relaxations found. A mean or a change counts from the starting surface. RPBE and rev-vdW-DF2 are single points on the r²SCAN+rVV10 structures and lattice, and of those only rev-vdW-DF2 has dispersion. The cell keeps the untreated lattice, so a modified layer can be strained. Energies have no zero-point, thermal or spin–orbit terms, and none is a barrier. These values haven't been checked against measurements. "}, {"for": ["5.2 per nm², or 1/2 for each (1×1) cell of the unreconstructed face"], "about": "r²SCAN+rVV10, on the lowest structures that a search on learned potentials and DFT's relaxations found. A mean or a change counts from the starting surface. RPBE and rev-vdW-DF2 are single points on the r²SCAN+rVV10 structures and lattice, and of those only rev-vdW-DF2 has dispersion. The cell keeps the untreated lattice, so a modified layer can be strained. Energies have no zero-point, thermal or spin–orbit terms, and none is a barrier. These values haven't been checked against measurements. A rebuilt layer's shift of levels depends on the structure that its search ended in, which all the methods share. In 76 such layers a second search moved it by a mean 22% (0.24 eV) in r²SCAN+rVV10, and by up to 2 eV, with a change of sign. It moved 78 plain overlayers' shifts by a mean 4%, and seven of those by 0.05 to 0.5 eV."}], "members": [{"member": "1.3 per nm², or 1/8 for each (1×1) cell of the unreconstructed face", "note": "Its own record lists a doubt.", "r²SCAN+rVV10": 1.87, "RPBE": 1.85, "rev-vdW-DF2": 1.66}, {"member": "2.6 per nm², or 1/4 for each (1×1) cell of the unreconstructed face", "note": "Its own record lists a doubt.", "r²SCAN+rVV10": 2.47, "RPBE": 2.41, "rev-vdW-DF2": 2.15}, {"member": "5.2 per nm², or 1/2 for each (1×1) cell of the unreconstructed face", "note": "Its own record lists a doubt.", "r²SCAN+rVV10": 1.09, "RPBE": 1.12, "rev-vdW-DF2": 0.92}], "agreement": {"margin": 0.03, "all methods": {"on_each_member's_sign": {"agree": 3, "disagree": 0}, "on_each_pair's_order": {"agree": 3, "disagree": 0}}, "RPBE against r²SCAN+rVV10": {"on_each_member's_sign": {"agree": 3, "disagree": 0}, "on_each_pair's_order": {"agree": 3, "disagree": 0}, "mean_difference": -0.0167, "mean_absolute_difference_as_percent_of_the_mean_size": 2.0, "mean_absolute_difference_in_changes_between_members_as_percent_of_their_mean_size": 6.5}, "rev-vdW-DF2 against r²SCAN+rVV10": {"on_each_member's_sign": {"agree": 3, "disagree": 0}, "on_each_pair's_order": {"agree": 3, "disagree": 0}, "mean_difference": -0.233, "mean_absolute_difference_as_percent_of_the_mean_size": 12.9, "mean_absolute_difference_in_changes_between_members_as_percent_of_their_mean_size": 10.9}}}, {"quantity": "the energy to take off TaCl(g), in eV", "methods_and_checks": ["r²SCAN+rVV10. Each value is one local removal from the lowest structure that a search found, with ligands from within 5 Å. What stays behind was only relaxed, so a value is an upper bound, and can jump by several eV between members with the atom that was within reach and how well its hole heals. All the methods share those structures, so their agreement doesn't make such a jump a trend in etching. None has been checked against a measurement. RPBE and rev-vdW-DF2 are single points on the r²SCAN+rVV10 structures and lattice, and of those only rev-vdW-DF2 has dispersion. The cell keeps the untreated lattice, so a modified layer can be strained. Energies have no zero-point, thermal or spin–orbit terms, and none is a barrier."], "members": [{"member": "1.3 per nm², or 1/8 for each (1×1) cell of the unreconstructed face", "note": "Bonds cut: 5 Ta–N. It had 1 of its 1 ligand already. Its own record lists a doubt.", "r²SCAN+rVV10": 8.63, "RPBE": 7.08, "rev-vdW-DF2": 8.73}, {"member": "2.6 per nm², or 1/4 for each (1×1) cell of the unreconstructed face", "note": "Bonds cut: 4 Ta–N. It had 1 of its 1 ligand already. Its own record lists a doubt.", "r²SCAN+rVV10": 8.22, "RPBE": 6.29, "rev-vdW-DF2": 8.22}], "agreement": {"margin": 0.03, "all methods": {"on_each_member's_sign": {"agree": 2, "disagree": 0}, "on_each_pair's_order": {"agree": 1, "disagree": 0}}, "RPBE against r²SCAN+rVV10": {"on_each_member's_sign": {"agree": 2, "disagree": 0}, "on_each_pair's_order": {"agree": 1, "disagree": 0}, "mean_difference": -1.74, "mean_absolute_difference_as_percent_of_the_mean_size": 20.7, "mean_absolute_difference_in_changes_between_members_as_percent_of_their_mean_size": 92.7}, "rev-vdW-DF2 against r²SCAN+rVV10": {"on_each_member's_sign": {"agree": 2, "disagree": 0}, "on_each_pair's_order": {"agree": 1, "disagree": 0}, "mean_difference": 0.05, "mean_absolute_difference_as_percent_of_the_mean_size": 0.6, "mean_absolute_difference_in_changes_between_members_as_percent_of_their_mean_size": 24.4}}}, {"quantity": "the energy to take off TaCl₅(g), in eV", "methods_and_checks": ["r²SCAN+rVV10. Each value is one local removal from the lowest structure that a search found, with ligands from within 5 Å. What stays behind was only relaxed, so a value is an upper bound, and can jump by several eV between members with the atom that was within reach and how well its hole heals. All the methods share those structures, so their agreement doesn't make such a jump a trend in etching. None has been checked against a measurement. RPBE and rev-vdW-DF2 are single points on the r²SCAN+rVV10 structures and lattice, and of those only rev-vdW-DF2 has dispersion. The cell keeps the untreated lattice, so a modified layer can be strained. Energies have no zero-point, thermal or spin–orbit terms, and none is a barrier."], "members": [{"member": "2.6 per nm², or 1/4 for each (1×1) cell of the unreconstructed face", "note": "Bonds cut: 4 Ta–N and 6 Ta–Cl. It had 1 of its 5 ligands, and took 4 from other atoms. Its own record lists a doubt.", "r²SCAN+rVV10": 6.73, "RPBE": 3.39, "rev-vdW-DF2": 6.14}, {"member": "5.2 per nm², or 1/2 for each (1×1) cell of the unreconstructed face", "note": "Bonds cut: 5 Ta–N and 9 Ta–Cl. It had 1 of its 5 ligands, and took 4 from other atoms. Its own record lists a doubt.", "r²SCAN+rVV10": 8.98, "RPBE": 3.01, "rev-vdW-DF2": 8.33}], "agreement": {"margin": 0.03, "all methods": {"on_each_member's_sign": {"agree": 2, "disagree": 0}, "on_each_pair's_order": {"agree": 0, "disagree": 1}}, "RPBE against r²SCAN+rVV10": {"on_each_member's_sign": {"agree": 2, "disagree": 0}, "on_each_pair's_order": {"agree": 0, "disagree": 1}, "mean_difference": -4.66, "mean_absolute_difference_as_percent_of_the_mean_size": 59.3, "mean_absolute_difference_in_changes_between_members_as_percent_of_their_mean_size": 116.9}, "rev-vdW-DF2 against r²SCAN+rVV10": {"on_each_member's_sign": {"agree": 2, "disagree": 0}, "on_each_pair's_order": {"agree": 1, "disagree": 0}, "mean_difference": -0.62, "mean_absolute_difference_as_percent_of_the_mean_size": 7.9, "mean_absolute_difference_in_changes_between_members_as_percent_of_their_mean_size": 2.7}}}]}